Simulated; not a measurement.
{"property": "local vibrational modes of a defect", "host": "bixbyite In₂O₃", "formula": "In2O3", "defect": "Zn on a site of In paired with an interstitial H", "symbol": "Zn_In–H_i", "charge": "0", "space_group_of_the_host": "Ia-3", "series": ["Local modes of an interstitial H paired with another defect, in bixbyite In₂O₃", "Local modes of Zn_In–H_i in bixbyite In₂O₃, by charge", "Local modes of Zn_In–H_i(0) across hosts"], "method": "Every value is calculated by DFT, and not measured, in the plane-wave PAW program VASP 6.6.1, and is in the meta-GGA r²SCAN unless it's under another method's name. The cell has 80 sites, on the lattice of r²SCAN in our DFT code, with one mean-value k-point, a cutoff of 500 eV and the PAW files H_GW, In_d, O_GW_new and Zn_GW. Each run began with a rough one in PBEsol. The form and spin that it starts from were the lowest at this charge in HSE06, in a search of many sites, shapes and spins in our DFT code, on an earlier build, in which this charge is stable for some Fermi levels. That leaves out states whose carrier spreads into the host's bands. Such a search misses a lower form in about 4% of cases. r²SCAN relaxed that start, and moved the light atom (H#1) by ±0.02 Å along three axes. The other force constants began as the perfect supercell's in r²SCAN, with guessed springs for new bonds. Those that a local mode needs were then calculated, by further moves along it, until at least 95% of it lay along calculated moves. That analysis is by our own code. To compare methods, the screened hybrid HSE06 and the GGAs PBEsol and RPBE were each set to relax the defect in that cell, and to move it there along the highest of those modes, up to three (only the highest of a degenerate set), allowing for a small change in their shape. All keep that one lattice. Each method's own would change its values. A stretch's anharmonic levels solve Schrödinger's equation on r²SCAN's curve along that mode alone. That leaves out its coupling to bends, rotation and the neighbours' own motion, which matters most for H between two atoms or in a strong hydrogen bond. There is no dispersion term, spin–orbit coupling, temperature or zero-point expansion of the lattice.", "lab_check": "For modes of H, r²SCAN passed a check against 43 measured lines, mostly stretches, in Si, Ge, III–V and II–VI compounds and oxides. Taking the anharmonic fundamental where one is given, it was 3.3% off on average and 12% at worst, and its changes between defects in one host were 15% off, with the right sign in all 61 that were over 3%. Ten of those stretches have only a harmonic value, which was 5% too high on average. With the same anharmonic shifts, HSE06 was about 4% off (mostly too high), PBEsol 6% (mostly too low) and RPBE 3%. Over both H and heavier atoms, 45 isotope shifts were 4.6% off. Most of the measured lines were read in abstracts, reviews and tables, and no mode in a gap of the host's bands was among them.", "known_error": "In 95 defects in oxides, nitrides and other crystals with wide gaps, a cell of about twice this size changed local modes by 0.5% on average and 2.6% at most, but for one that relaxed otherwise. A 2×2×2 k-mesh changed those of about 120 defects by 0.2% on average and 3% at most. Harder PAW files at 950 eV changed 115 defects' modes by 0.5% on average and 7% at most. Moving every atom changed three defects' by at most 0.2%. A mode near a band's edge can count as local in one cell and not in another, and one can be missed if it's weakly localised, above all in a gap, or if it lies mostly on a displaced neighbour. Under 1,000 cm⁻¹ HSE06's values, which come from its forces, are now and then rough. ", "definitions": "A local mode here lies outside the perfect crystal's phonon bands (over 1% above their top, or in a gap and 2.5% clear of them), and has at least 30% of its kinetic energy on the light atoms and their neighbours. The defect's other atoms may have modes of their own, which are given apart, and only where they were calculated and lie over 2% above the bands. The point group is that of the atoms within about 3 Å of the defect, to 0.05 Å. Modes that it makes degenerate are given as one, at their mean, since the cell's shape and its k-points can split them, and can lower the point group too. Wavenumbers are harmonic unless they're called anharmonic, and are for each element's commonest isotope. Whether a mode shows in infrared absorption or Raman scattering isn't calculated. A light atom's force constants and own wavenumbers are with every other atom held, along its three principal axes, and aren't lines of a spectrum. Its quartiles are those of the wavenumbers among which its kinetic energy along that axis is shared once all atoms move. Inside the host's bands these are rough, since they rest mostly on the perfect crystal's force constants, and are no sharp lines. A small v is a vacancy.", "notes": ["The perfect host's force constants were calculated with the PAW file In_d_GW in place of In_d."], "structure_in_r²SCAN": {"shape": "One H lies between the sites, with 1 O at 1.01 Å. One Zn lies on a 6-fold site of In, with 6 O at 2.05 to 2.37 Å and 1 H at 2.09 Å. Those two atoms are 2.09 Å apart.", "point_group": "C1", "atoms_Å": {"H#1": "0.000 0.000 0.000", "O#2": "-0.748 0.115 -0.665", "Zn#3": "0.269 2.059 0.235", "O#4": "1.208 0.270 1.055"}, "largest_force_left_eV/Å": 0.01}, "electrons_in_r²SCAN": {"net_spin_μB": 0, "least_gap_within_one_spin_at_the_k_point_eV": 2.39, "energies_of_other_net_spins_above_it_unrelaxed_eV": {"2 μB": 2.51}}, "top_of_the_host's_phonon_bands_in_r²SCAN": "628 cm⁻¹, from the force constants of a perfect cell of 160 sites. Those lack the long-range field of the longest longitudinal optical waves, which may lie higher, or in a gap. Without that field a gap among the optical bands can also close, and a mode in it then isn't listed.", "local_modes": [{"r²SCAN_wavenumber_cm⁻¹": 2869, "degeneracy": 1, "lies": "357% above the host's phonon bands", "motion": "It mainly stretches O#2–H#1.", "shares_of_its_kinetic_energy": {"H#1": 0.93, "O#2": 0.07}, "moves_for_a_longest_of_1": {"H#1": "0.74 -0.17 0.66", "O#2": "-0.05 0.01 -0.04"}, "changes_of_bonds_with_those_moves": {"H#1–O#2": 1.07}, "direction_of_H#1's_move": "10° from a ⟨110⟩ direction", "isotopes_in_r²SCAN": [{"change": "D in place of H at H#1", "wavenumber_cm⁻¹": 2098, "shift_cm⁻¹": -770.6, "ratio_of_H's_to_D's": 1.367}, {"change": "¹⁸O in place of ¹⁶O at O#2", "wavenumber_cm⁻¹": 2858, "shift_cm⁻¹": -10.7}], "anharmonic_in_r²SCAN": {"fundamental_cm⁻¹": "not given, as the stretch pulls on the neighbours too hard for one coordinate to describe it, which makes its harmonic value rough too", "change_in_O#2–H#1_in_Å_and_energy_in_eV": ["-0.283 2.920", "-0.141 0.449", "0.000 0.000", "0.141 0.184", "0.283 0.454", "0.424 0.609", "0.566 0.640", "0.707 0.677"]}, "by_method_cm⁻¹": {"r²SCAN": 2869, "HSE06": 3003, "PBEsol": 2542, "RPBE": 2713}, "methods'_range_as_%_of_their_mean": 16.6}, {"r²SCAN_wavenumber_cm⁻¹": 1128, "degeneracy": 1, "lies": "80% above the host's phonon bands", "motion": "H#1 moves across its bond to O#2: a bend, or wag.", "shares_of_its_kinetic_energy": {"H#1": 0.98}, "moves_for_a_longest_of_1": {"H#1": "0.13 0.98 0.11"}, "direction_of_H#1's_move": "10° from a ⟨100⟩ direction", "isotopes_in_r²SCAN": [{"change": "D in place of H at H#1", "wavenumber_cm⁻¹": 807, "shift_cm⁻¹": -320.8, "ratio_of_H's_to_D's": 1.397}], "by_method_cm⁻¹": {"r²SCAN": 1128, "HSE06": 1144, "PBEsol": 1132, "RPBE": 1121}, "methods'_range_as_%_of_their_mean": 2.1}, {"r²SCAN_wavenumber_cm⁻¹": 985, "degeneracy": 1, "lies": "57% above the host's phonon bands", "motion": "H#1 moves across its bond to O#2: a bend, or wag.", "shares_of_its_kinetic_energy": {"H#1": 0.96, "O#2": 0.03}, "moves_for_a_longest_of_1": {"H#1": "0.67 0.00 -0.75"}, "direction_of_H#1's_move": "3° from a ⟨110⟩ direction", "isotopes_in_r²SCAN": [{"change": "D in place of H at H#1", "wavenumber_cm⁻¹": 713, "shift_cm⁻¹": -271.3, "ratio_of_H's_to_D's": 1.38}, {"change": "¹⁸O in place of ¹⁶O at O#2", "wavenumber_cm⁻¹": 983, "shift_cm⁻¹": -1.5}], "by_method_cm⁻¹": {"r²SCAN": 985, "HSE06": 1022, "PBEsol": 1001, "RPBE": 983}, "methods'_range_as_%_of_their_mean": 3.8}], "light_atoms_in_r²SCAN": [{"atom": "H#1", "neighbours_Å": {"O#2": 1.007}, "nearest_N_O_or_F_that_it_faces": "O#4, at 1.63 Å from it and 2.61 Å from O#2, with an angle of 164° at the H", "principal_axes": [{"axis": "-0.74 0.16 -0.66", "force_constant_eV/Å²": 28.5, "own_wavenumber_cm⁻¹": 2771, "quartiles_cm⁻¹": [2870, 2870, 2870]}, {"axis": "0.13 0.99 0.10", "force_constant_eV/Å²": 4.63, "own_wavenumber_cm⁻¹": 1118, "quartiles_cm⁻¹": [1130, 1130, 1130]}, {"axis": "0.66 -0.01 -0.75", "force_constant_eV/Å²": 3.46, "own_wavenumber_cm⁻¹": 967, "quartiles_cm⁻¹": [980, 980, 980]}], "harmonic_zero_point_energy_saved_by_D_meV": 86}], "bonds_by_method_Å": {"H#1–O#2": {"r²SCAN": 1.007, "HSE06": 1.0, "PBEsol": 1.036, "RPBE": 1.019}, "H#1···O#4": {"r²SCAN": 1.626, "HSE06": 1.635, "PBEsol": 1.563, "RPBE": 1.584}}, "host_crystal": {"primitive_cell_Å": ["5.0785 5.0785 5.0785", "5.0785 -5.0785 -5.0785", "-5.0785 5.0785 -5.0785"], "supercell_matrices": {"80 sites": [[1, 0, 1], [0, 1, 1], [-1, -1, 0]]}}, "run_times": ["r²SCAN relaxation, force constants and local modes, in VASP, in the small cell (81 atoms): 4,104 s on 16 vCPUs (AMD EPYC).", "HSE06 relaxation and displacements, in VASP, in the small cell (81 atoms): 2,304 s on 32 vCPUs (AMD EPYC).", "PBEsol relaxation and displacements, in VASP, in the small cell (81 atoms): 599 s on 16 vCPUs (AMD EPYC).", "RPBE relaxation and displacements, in VASP, in the small cell (81 atoms): 663 s on 16 vCPUs (AMD EPYC).", "r²SCAN single point at another spin, in VASP, in the small cell (81 atoms): 291 s on 16 vCPUs (AMD EPYC)."]}